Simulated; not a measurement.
{"material": "I4₁/amd Zr₉S₂(110) on Fddd RuAl₂(111)", "family": "metals on semiconductors and insulators", "design": {"substrate": "RuAl2", "film": "Zr9S2", "fit": 1}, "method": "One abrupt interface between two stoichiometric slabs in vacuum, at 0 K, with the film strained to the substrate. Indices are on the axes of each space group's standard setting. Each crystal was relaxed beforehand in r²SCAN+rVV10 in VASP. The learned potential PET-MAD ranked its faces and endings, and with D3 chose the arrangement, and but for magnetic metals and some other magnets set the film's thinning and inner displacements and each slab's far face, which DFT holds as they are. r²SCAN+rVV10 in our DFT code (PAW, 480 eV, dipole correction) relaxed up to 6 Å on each side of the interface, and the same atoms of each slab alone, for up to three pairs of endings. The values are those of the pair with the highest work of separation less the cost of its two cuts, which is the potential's less what the bare slabs gain in DFT. Band edges are those of the unstrained bulk crystals in HSE06, plus any spin–orbit shift from r²SCAN in VASP, lined up by the atoms' potentials in each slab's middle, and followed to the interface along any field there.", "check_against_measurements": {"summary": "The barriers were compared with published measurements on 249 pairs, whatever face was measured and with a pair's two barriers related by its measured gap, and were 0.45 eV off for electrons and 0.53 for holes (root mean square), with the largest misses on wide gaps. Their differences between two substrates under one metal beat predicting none, though for electrons only narrowly without the gaps of over 5 eV, but those between two metals on one substrate didn't: they were 0.44 eV off against 0.38, though 70% of those measured at 0.2 eV or more had the right sign. The works were compared with those of 62 pairs, mostly from liquid drops on ceramics or glass and then raised by 28% (the median by which the solid metals' calculated surface energies exceed their liquids' measured surface tensions), and were 0.76 J/m² too high on average, most of all on nitrides, SiC and diamond, and their differences were worse than predicting none (1.04 against 0.54 J/m²). The dipole is unchecked. Where two metals' barriers were calculated to differ by 0.65 eV or more, the measured difference was typically a third of that, so a ranking of metals is the calculation's, and may not hold in real contacts. The 25 electron barriers that were calculated at 0.6 eV or less, with 1.5 eV or more for holes, were 0.5 eV too low on average. About a fifth of the library was added after this comparison: most of its magnets, ordered alloys and semimetals, every crystal of over 24 atoms, and those with Pr, Nd or a noble gas. Eleven electron barriers with those metals, seven of them Cr's, were then 0.77 eV off, or 0.43 without Cr on BN, which was 2.2 eV too low. Three more were stopped unfinished.", "properties": {"electron barrier": {"bar": "missed, with an error in a change of substrate of 0.63 eV, against a bar of 0.40 and 1.31 for predicting no change", "least_change_taken_as_resolved": "0.65 eV"}, "hole barrier": {"bar": "missed, with an error in a change of substrate of 0.80 eV, against a bar of 0.40 and 1.71 for predicting no change", "least_change_taken_as_resolved": "0.8 eV"}}, "failed": {"a barrier's change between two metals on one substrate": "an error of 0.44 eV, against a bar of 0.40 and 0.38 for predicting no change", "work of separation": "an error in a change of 1.04 J/m², against a bar of 0.45 and 0.54 for predicting no change"}}, "known_limit": "Against measurements of liquid metals on crystals with a gap, this method's works of separation did worse than predicting no change. They are those of ideal, clean faces, and can be many times the measured ones, above all on diamond, SiC and nitrides.", "warnings": ["Only those faces of Zr₉S₂ that have small cells were tried, so it may have one of lower energy.", "Nothing tests how far the two crystals would react in time, or whether this interface could be grown. Other faces, endings or oxygen contents can give very different values."], "caution": "Some of these results are doubtful; see the notes after them.", "substrate": {"formula": "RuAl2", "space_group": "Fddd", "lattice_lengths_A": [4.699, 7.963, 8.772], "face": "(111)", "cells_in_the_ending": 1, "outer_planes_before_relaxing": "Al, RuAl at 1.1 Å, RuAl at 2.3 Å", "on_the_relaxed_bare_face": "each element's outermost atom lies at a depth of 0.0 Å for Al and 1.1 Å for Ru", "hse06_gap_eV": 0.59, "r2scan_rvv10_gap_without_spin_orbit_coupling_eV": 0.18, "spin_orbit_coupling_included": true, "bare_ionisation_energy_eV": 4.04, "bare_electron_affinity_eV": 3.45}, "film": {"formula": "Zr9S2", "space_group": "I4_1/amd", "lattice_lengths_A": [9.785, 9.785, 19.189], "face": "(110)", "cells_in_the_ending": 1, "outer_planes_before_relaxing": "Zr₄, Zr₂ at 0.5 Å, Zr₂ at 0.9 Å, Zr₄ at 1.3 Å", "on_the_relaxed_bare_face": "each element's outermost atom lies at a depth of 0.0 Å for Zr and 2.1 Å for S", "note": "The lattice lengths are the unstrained crystal's, and the bare levels the strained film's.", "bare_work_function_eV": 3.55}, "fit": "1 cell of Zr₉S₂(110) on 6 of RuAl₂(111), with [1-1-1] along [01-1], in 134.0 Å² and 304 atoms; the film is strained by +0.9% and +0.0% in the plane and −0.3% along its normal", "values": {"electron_barrier_eV": 0.84, "hole_barrier_eV": -0.24, "work_of_separation_J_per_m2": 3.54, "shortest_distance_across_A": 2.44, "interface_dipole_eV": -0.74}, "standard_errors": {"electron_barrier_eV": 0.24, "hole_barrier_eV": 0.24, "interface_dipole_eV": 0.24}, "definitions": {"electron_barrier_eV": "The substrate's conduction edge less the Fermi level.", "hole_barrier_eV": "The Fermi level less the substrate's valence edge.", "work_of_separation_J_per_m2": "The energy to part the interface into two relaxed slabs, with the film still strained.", "shortest_distance_across_A": "The shortest distance between an atom of the substrate and one of the film.", "interface_dipole_eV": "How far joining raises the film's levels against the substrate's, from where a common vacuum level puts them.", "standard_errors": "Rough allowances for tied endings, a field in a slab, charge in r²SCAN's bands or a semimetal's gap on the k-mesh. They aren't statistical, and leave out the method's own error."}, "search": ["the learned potential PET-MAD, with D3's dispersion, relaxed 30 placings of 3 pairs of endings, and has a work of separation of 3.60 J/m² for this one", "RuAl₂ ends, before relaxing and in one cell of its face, in Al, RuAl at 1.1 Å, RuAl at 2.3 Å", "Zr₉S₂ ends, before relaxing and in one cell of its face, in Zr₄, Zr₂ at 0.5 Å, Zr₂ at 0.9 Å, Zr₄ at 1.3 Å"], "other_endings": ["in the same DFT with Zr₉S₂ ending in Zr₂S, Zr₂S₂ at 0.5 Å, Zr₂S at 0.9 Å, Zr₄ at 1.6 Å, which ranks 0.54 J/m² behind: electron barrier 0.84 eV, hole barrier −0.25 eV, dipole −1.09 eV and work of separation 3.01 J/m², with a bare work function of 3.20 eV for Zr₉S₂ and S–Al nearest across (its joined cell's furthest atom, of Al, moved 2.54 Å; less sure, for charge in r²SCAN's own bands, a negative barrier, states deep in a bare slab's gap, a rearranged joined cell and the start of a reaction or of mixing)", "in the same DFT with Zr₉S₂ ending in Zr₂, Zr₄ at 0.8 Å, Zr₂S at 1.5 Å, Zr₂S₂ at 1.9 Å, which ranks 0.67 J/m² behind: electron barrier 0.87 eV, hole barrier −0.27 eV, dipole −0.78 eV and work of separation 2.83 J/m², with a bare work function of 3.53 eV for Zr₉S₂ and Zr–Al nearest across (its joined cell's furthest atom, of Zr, moved 1.92 Å; less sure, for charge in r²SCAN's own bands, a negative barrier, states deep in a bare slab's gap and a rearranged joined cell)"], "bonding": "shortest distance across 2.44 Å (Zr–Ru, the film's atom first); contacts within 1.17 times their covalent radii and 0.7 Å of both atoms' shortest: Zr–Ru 7.5 per nm² at 2.44–3.49 Å, Zr–Al 32.8 per nm² at 2.59–3.45 Å", "structure": {"cell_A": [[-6.857, 9.661, 0.0], [-7.011, -9.661, 0.0], [0.0, 0.0, 50.4]], "symbols": "Al Al Ru Ru Al Al Al Al Ru Ru Al Al Al Al Ru Ru Al Al Al Al Ru Ru Al Al Al Al Ru Ru Al Al Al Al Ru Ru Al Al Al Al Ru Ru Al Al Al Al Ru Ru Al Al Al Al Ru Ru Al Al Al Al Ru Ru Al Al Al Al Ru Ru Al Al Al Al Ru Ru Al Al Al Al Ru Ru Al Al Al Al Ru Ru Al Al Al Al Ru Ru Al Al Al Al Ru Ru Al Al Al Al Ru Ru Al Al Al Al Ru Ru Al Al Al Al Ru Ru Al Al Al Al Ru Ru Al Al Al Al Ru Ru Al Al Al Al Ru Ru Al Al Al Al Ru Ru Al Al Al Al Ru Ru Al Al Al Al Ru Ru Al Al Al Al Ru Ru Al Al Al Al Ru Ru Al Al Al Al Ru Ru Al Al Al Al Ru Ru Al Al Al Al Ru Ru Al Al Al Al Ru Ru Al Al Al Al Ru Ru Al Al Al Al Ru Ru Al Al Al Al Ru Ru Al Al Al Al Ru Ru Al Al Al Al Ru Ru Al Al Zr Zr S Zr Zr S S S Zr Zr Zr Zr Zr Zr Zr Zr Zr Zr Zr Zr Zr Zr Zr Zr S Zr Zr S S S Zr Zr Zr Zr Zr Zr Zr Zr Zr Zr Zr Zr Zr Zr Zr Zr S Zr Zr S S S Zr Zr Zr Zr Zr Zr Zr Zr Zr Zr Zr Zr Zr Zr Zr Zr S Zr Zr S S S Zr Zr Zr Zr Zr Zr Zr Zr Zr Zr Zr Zr Zr Zr", "substrate_atoms": 216, "positions_from_the_learned_potential_A": [[-6.56, 2.94, 7.57], [-5.25, 0.2, 8.19], [-4.29, 2.54, 8.62], [-6.57, 4.47, 9.59], [-6.59, 1.86, 9.84], [-4.29, 3.95, 10.69], [-8.88, 1.38, 11.06], [-6.57, 3.36, 11.96], [-6.62, 0.81, 12.3], [-4.31, 2.8, 13.19], [-8.99, 0.25, 13.49], [-6.68, 2.24, 14.4], [-5.45, 4.5, 14.74], [-4.34, 1.66, 15.66], [-7.82, 3.94, 15.95], [-6.7, 1.1, 16.87], [-5.56, 3.38, 17.16], [-9.07, 0.55, 18.08], [-7.84, 2.81, 18.42], [-5.53, 4.8, 19.33], [-5.59, 2.25, 19.63], [-7.9, 4.24, 20.54], [-7.95, 1.69, 20.83], [-5.64, 3.68, 21.75], [-5.61, 1.11, 22.09], [-7.92, 3.1, 23.01], [-7.97, 0.55, 23.3], [-5.64, 2.54, 24.19], [-4.53, 4.82, 24.53], [-7.92, 1.93, 25.37], [-6.8, 4.2, 25.79], [-5.65, 1.43, 26.8], [-4.55, 3.72, 26.93], [-8.01, 0.78, 27.67], [-7.05, 3.04, 28.29], [-5.78, 0.05, 29.12], [-12.38, -1.89, 7.57], [-4.06, 5.03, 8.19], [-10.1, -2.29, 8.62], [-12.39, -0.36, 9.59], [-5.39, 6.69, 9.84], [-10.11, -0.88, 10.69], [-7.68, 6.21, 11.06], [-12.39, -1.47, 11.96], [-5.43, 5.64, 12.3], [-10.13, -2.03, 13.19], [-7.8, 5.08, 13.49], [-5.49, 7.07, 14.4], [-11.27, -0.33, 14.74], [-10.15, -3.17, 15.66], [-6.63, 8.77, 15.95], [-5.51, 5.93, 16.87], [-11.38, -1.45, 17.16], [-7.87, 5.38, 18.08], [-6.65, 7.64, 18.42], [-11.35, -0.03, 19.33], [-11.4, -2.58, 19.63], [-6.7, 9.07, 20.54], [-6.76, 6.52, 20.83], [-11.46, -1.15, 21.75], [-4.41, 5.94, 22.09], [-6.73, 7.93, 23.01], [-6.78, 5.38, 23.3], [-11.51, -2.3, 24.2], [-10.38, -0.07, 24.43], [-6.94, 6.78, 25.42], [-12.63, -0.65, 25.87], [-4.63, 6.38, 26.61], [-10.35, -1.09, 26.9], [-6.89, 5.54, 27.96], [-6.05, 7.89, 28.62], [-4.48, 5.41, 28.86], [-3.13, -1.89, 7.57], [-8.68, 5.03, 8.19], [-7.71, 7.37, 8.62], [-3.14, -0.36, 9.59], [-3.16, -2.97, 9.84], [-0.86, -0.88, 10.69], [-5.45, -3.45, 11.06], [-3.15, -1.47, 11.96], [-3.19, -4.02, 12.3], [-7.74, 7.63, 13.19], [-5.56, -4.58, 13.49], [-3.25, -2.59, 14.4], [-2.03, -0.33, 14.74], [-7.77, 6.49, 15.66], [-4.39, -0.89, 15.95], [-3.27, -3.73, 16.87], [-2.13, -1.45, 17.16], [-5.64, -4.28, 18.08], [-4.41, -2.03, 18.42], [-2.1, -0.03, 19.33], [-2.16, -2.58, 19.63], [-4.47, -0.59, 20.54], [-4.52, -3.14, 20.83], [-2.21, -1.15, 21.75], [-9.04, 5.94, 22.09], [-4.49, -1.73, 23.01], [-4.55, -4.28, 23.3], [-2.23, -2.27, 24.21], [-1.08, 0.02, 24.57], [-4.59, -2.86, 25.45], [-3.36, -0.6, 25.83], [-9.12, 6.23, 26.89], [-1.1, -1.17, 26.96], [-4.48, -4.04, 27.92], [-3.47, -1.5, 28.35], [-9.27, 4.42, 29.03], [-8.95, -6.72, 7.57], [-0.63, 0.2, 8.19], [-6.67, -7.12, 8.62], [-8.96, -5.19, 9.59], [-1.96, 1.86, 9.84], [-6.68, -5.71, 10.69], [-4.25, 1.38, 11.06], [-8.96, -6.3, 11.96], [-2.0, 0.81, 12.3], [-6.7, -6.86, 13.19], [-4.37, 0.25, 13.49], [-2.06, 2.24, 14.4], [-7.84, -5.16, 14.74], [-6.73, -8.0, 15.66], [-3.2, 3.94, 15.95], [-2.08, 1.1, 16.87], [-7.95, -6.28, 17.16], [-4.45, 0.55, 18.08], [-3.22, 2.81, 18.42], [-7.92, -4.86, 19.33], [-7.97, -7.41, 19.63], [-3.27, 4.24, 20.54], [-3.33, 1.69, 20.83], [-8.03, -5.98, 21.75], [-0.99, 1.11, 22.09], [-3.3, 3.1, 23.01], [-3.35, 0.55, 23.3], [-8.04, -7.11, 24.21], [-6.91, -4.8, 24.59], [-3.4, 1.97, 25.45], [-9.2, -5.44, 25.71], [-1.08, 1.45, 26.87], [-6.91, -5.93, 27.04], [-3.35, 0.97, 27.93], [-2.39, 3.35, 28.18], [-1.16, 0.0, 29.16], [-7.76, -1.89, 7.57], [-6.45, -4.63, 8.19], [-5.48, -2.29, 8.62], [-7.76, -0.36, 9.59], [-7.78, -2.97, 9.84], [-5.49, -0.88, 10.69], [-10.07, -3.45, 11.06], [-7.77, -1.47, 11.96], [-7.82, -4.02, 12.3], [-5.51, -2.03, 13.19], [-10.19, -4.58, 13.49], [-7.87, -2.59, 14.4], [-6.65, -0.33, 14.74], [-5.53, -3.17, 15.66], [-9.01, -0.89, 15.95], [-7.9, -3.73, 16.87], [-6.76, -1.45, 17.16], [-10.26, -4.28, 18.08], [-9.04, -2.03, 18.42], [-6.73, -0.03, 19.33], [-6.78, -2.58, 19.63], [-9.09, -0.59, 20.54], [-9.15, -3.14, 20.83], [-6.83, -1.15, 21.75], [-6.8, -3.72, 22.09], [-9.11, -1.73, 23.01], [-9.17, -4.28, 23.3], [-6.83, -2.29, 24.18], [-5.7, 0.0, 24.56], [-9.22, -2.85, 25.36], [-8.0, -0.68, 25.73], [-6.83, -3.43, 26.96], [-5.68, -1.17, 26.97], [-9.29, -3.83, 27.63], [-7.98, -1.62, 28.4], [-6.17, -5.26, 29.52], [-11.19, 2.94, 7.57], [-9.87, 0.2, 8.19], [-8.91, 2.54, 8.62], [-4.33, -5.19, 9.59], [-11.21, 1.86, 9.84], [-8.91, 3.95, 10.69], [-6.64, -8.28, 11.06], [-11.2, 3.36, 11.96], [-11.25, 0.81, 12.3], [-8.94, 2.8, 13.19], [-13.62, 0.25, 13.49], [-11.3, 2.24, 14.4], [-10.08, 4.5, 14.74], [-8.96, 1.66, 15.66], [-5.59, -5.72, 15.95], [-11.33, 1.1, 16.87], [-10.19, 3.38, 17.16], [-6.83, -9.12, 18.08], [-5.61, -6.86, 18.42], [-10.15, 4.8, 19.33], [-10.21, 2.25, 19.63], [-5.66, -5.42, 20.54], [-12.57, 1.69, 20.83], [-10.26, 3.68, 21.75], [-10.23, 1.11, 22.09], [-5.69, -6.56, 23.01], [-12.6, 0.55, 23.3], [-10.3, 2.54, 24.16], [-9.14, 4.86, 24.54], [-5.89, -7.69, 25.46], [-4.58, -5.43, 25.72], [-10.3, 1.41, 26.35], [-9.16, 3.6, 26.79], [-12.68, 0.78, 27.97], [-11.48, 3.08, 28.06], [-10.31, 0.88, 28.65], [-6.83, 9.28, 42.83], [-6.42, -4.94, 42.83], [-6.63, 2.16, 42.77], [-3.03, -0.36, 42.41], [-10.2, 4.73, 42.42], [-6.23, 6.83, 42.59], [-7.02, -2.49, 42.6], [-6.7, -7.48, 42.25], [-6.05, -0.18, 42.02], [-7.19, 4.52, 42.03], [-4.06, 5.54, 41.42], [-9.18, -1.2, 41.42], [-11.4, 1.05, 41.23], [-8.87, -6.37, 41.23], [-4.77, -2.9, 41.03], [-8.47, 7.24, 41.03], [-4.99, 2.55, 40.72], [-8.27, 1.78, 40.72], [-12.42, -1.62, 40.25], [-7.84, -3.69, 40.25], [-5.64, -6.01, 40.16], [-0.75, 0.7, 40.16], [-3.67, -0.24, 39.62], [-9.58, 4.58, 39.63], [-10.13, -2.65, 39.41], [-6.7, -0.33, 39.17], [-6.54, 4.68, 39.18], [-10.42, 2.19, 39.1], [-2.84, 2.17, 39.1], [-3.19, -2.66, 38.81], [-9.68, -0.24, 38.64], [-3.57, 4.59, 38.64], [-7.7, -6.04, 38.07], [-12.57, 0.73, 38.07], [-7.78, 8.08, 37.92], [-5.47, -3.73, 37.92], [-8.19, 2.48, 37.61], [-5.06, 1.88, 37.61], [-8.57, -2.96, 37.18], [-11.68, -2.35, 37.18], [-1.98, 1.09, 36.86], [-11.27, 3.25, 36.86], [-9.07, 5.57, 36.7], [-4.18, -1.22, 36.7], [-7.1, -0.23, 36.17], [-6.14, 4.59, 36.17], [-6.7, -7.48, 35.96], [-10.1, -0.08, 35.68], [-10.15, -5.23, 35.68], [-6.34, -2.65, 35.67], [-6.91, 7.0, 35.67], [-6.62, 2.18, 35.38], [-13.11, -0.25, 35.1], [-7.16, -5.08, 35.2], [-4.22, -4.1, 34.6], [-2.19, -1.19, 34.56], [-4.28, 1.17, 34.56], [-8.9, 3.33, 34.51], [-11.68, -3.0, 34.19], [-8.58, -2.36, 34.23], [-11.98, 2.53, 33.75], [-8.18, -7.96, 33.65], [-5.4, -1.58, 33.48], [-7.81, 5.99, 33.34], [-5.57, 3.68, 33.3], [-7.73, 0.76, 33.44], [-10.66, -0.3, 32.68], [-9.62, -5.15, 32.82], [-3.26, -2.67, 32.32], [-6.69, 9.09, 31.68], [-6.65, -4.91, 32.22], [-3.39, 2.17, 32.19], [-9.81, 2.17, 32.27], [-10.06, -2.73, 32.05], [-3.03, -0.24, 31.33], [-10.53, 4.53, 31.53], [-7.53, 3.84, 31.22], [-5.66, 0.82, 31.74], [-7.72, -1.56, 31.41], [-5.47, 6.21, 31.26], [-8.23, -7.21, 30.57], [-12.03, 1.71, 30.69], [-8.45, 6.85, 30.08], [-5.18, -2.66, 30.26], [-8.33, 1.19, 30.36], [-4.59, 2.88, 29.96], [-8.8, -4.13, 30.05], [-10.48, -1.49, 29.76]], "relaxed_positions_A": [[-6.56, 2.94, 7.57], [-5.25, 0.2, 8.19], [-4.29, 2.54, 8.62], [-6.57, 4.47, 9.59], [-6.59, 1.86, 9.84], [-4.29, 3.95, 10.69], [-8.88, 1.38, 11.06], [-6.57, 3.36, 11.96], [-6.62, 0.81, 12.3], [-4.31, 2.8, 13.19], [-8.99, 0.25, 13.49], [-6.68, 2.24, 14.4], [-5.45, 4.5, 14.74], [-4.34, 1.66, 15.66], [-7.82, 3.94, 15.95], [-6.7, 1.1, 16.87], [-5.56, 3.38, 17.16], [-9.07, 0.55, 18.08], [-7.84, 2.81, 18.42], [-5.53, 4.8, 19.33], [-5.59, 2.25, 19.63], [-7.9, 4.24, 20.54], [-7.95, 1.69, 20.83], [-5.64, 3.68, 21.75], [-5.61, 1.11, 22.09], [-7.92, 3.1, 23.01], [-7.97, 0.55, 23.3], [-5.64, 2.55, 24.21], [-4.53, 4.84, 24.53], [-7.9, 1.95, 25.39], [-6.79, 4.23, 25.77], [-5.63, 1.42, 26.78], [-4.55, 3.74, 26.96], [-7.98, 0.79, 27.8], [-6.95, 3.1, 28.25], [-5.77, 0.07, 29.15], [-12.38, -1.89, 7.57], [-4.06, 5.03, 8.19], [-10.1, -2.29, 8.62], [-12.39, -0.36, 9.59], [-5.39, 6.69, 9.84], [-10.11, -0.88, 10.69], [-7.68, 6.21, 11.06], [-12.39, -1.47, 11.96], [-5.43, 5.64, 12.3], [-10.13, -2.03, 13.19], [-7.8, 5.08, 13.49], [-5.49, 7.07, 14.4], [-11.27, -0.33, 14.74], [-10.15, -3.17, 15.66], [-6.63, 8.77, 15.95], [-5.51, 5.93, 16.87], [-11.38, -1.45, 17.16], [-7.87, 5.38, 18.08], [-6.65, 7.64, 18.42], [-11.35, -0.03, 19.33], [-11.4, -2.58, 19.63], [-6.7, 9.07, 20.54], [-6.76, 6.52, 20.83], [-11.46, -1.15, 21.75], [-4.41, 5.94, 22.09], [-6.73, 7.93, 23.01], [-6.78, 5.38, 23.3], [-11.5, -2.29, 24.21], [-10.37, -0.05, 24.44], [-6.94, 6.8, 25.43], [-12.62, -0.64, 25.88], [-4.62, 6.42, 26.64], [-10.32, -1.07, 26.9], [-6.92, 5.61, 27.95], [-6.08, 7.97, 28.64], [-4.59, 5.4, 28.91], [-3.13, -1.89, 7.57], [-8.68, 5.03, 8.19], [-7.71, 7.37, 8.62], [-3.14, -0.36, 9.59], [-3.16, -2.97, 9.84], [-0.86, -0.88, 10.69], [-5.45, -3.45, 11.06], [-3.15, -1.47, 11.96], [-3.19, -4.02, 12.3], [-7.74, 7.63, 13.19], [-5.56, -4.58, 13.49], [-3.25, -2.59, 14.4], [-2.03, -0.33, 14.74], [-7.77, 6.49, 15.66], [-4.39, -0.89, 15.95], [-3.27, -3.73, 16.87], [-2.13, -1.45, 17.16], [-5.64, -4.28, 18.08], [-4.41, -2.03, 18.42], [-2.1, -0.03, 19.33], [-2.16, -2.58, 19.63], [-4.47, -0.59, 20.54], [-4.52, -3.14, 20.83], [-2.21, -1.15, 21.75], [-9.04, 5.94, 22.09], [-4.49, -1.73, 23.01], [-4.55, -4.28, 23.3], [-2.24, -2.27, 24.21], [-1.08, 0.01, 24.56], [-4.58, -2.86, 25.45], [-3.36, -0.59, 25.8], [-9.13, 6.25, 26.86], [-1.13, -1.15, 27.0], [-4.46, -4.02, 27.96], [-3.52, -1.49, 28.33], [-9.2, 4.46, 29.01], [-8.95, -6.72, 7.57], [-0.63, 0.2, 8.19], [-6.67, -7.12, 8.62], [-8.96, -5.19, 9.59], [-1.96, 1.86, 9.84], [-6.68, -5.71, 10.69], [-4.25, 1.38, 11.06], [-8.96, -6.3, 11.96], [-2.0, 0.81, 12.3], [-6.7, -6.86, 13.19], [-4.37, 0.25, 13.49], [-2.06, 2.24, 14.4], [-7.84, -5.16, 14.74], [-6.73, -8.0, 15.66], [-3.2, 3.94, 15.95], [-2.08, 1.1, 16.87], [-7.95, -6.28, 17.16], [-4.45, 0.55, 18.08], [-3.22, 2.81, 18.42], [-7.92, -4.86, 19.33], [-7.97, -7.41, 19.63], [-3.27, 4.24, 20.54], [-3.33, 1.69, 20.83], [-8.03, -5.98, 21.75], [-0.99, 1.11, 22.09], [-3.3, 3.1, 23.01], [-3.35, 0.55, 23.3], [-8.04, -7.11, 24.22], [-6.88, -4.81, 24.57], [-3.4, 1.98, 25.44], [-9.19, -5.42, 25.67], [-1.07, 1.42, 26.82], [-6.91, -5.96, 27.06], [-3.36, 0.99, 27.94], [-2.32, 3.34, 28.07], [-1.21, 0.04, 29.19], [-7.76, -1.89, 7.57], [-6.45, -4.63, 8.19], [-5.48, -2.29, 8.62], [-7.76, -0.36, 9.59], [-7.78, -2.97, 9.84], [-5.49, -0.88, 10.69], [-10.07, -3.45, 11.06], [-7.77, -1.47, 11.96], [-7.82, -4.02, 12.3], [-5.51, -2.03, 13.19], [-10.19, -4.58, 13.49], [-7.87, -2.59, 14.4], [-6.65, -0.33, 14.74], [-5.53, -3.17, 15.66], [-9.01, -0.89, 15.95], [-7.9, -3.73, 16.87], [-6.76, -1.45, 17.16], [-10.26, -4.28, 18.08], [-9.04, -2.03, 18.42], [-6.73, -0.03, 19.33], [-6.78, -2.58, 19.63], [-9.09, -0.59, 20.54], [-9.15, -3.14, 20.83], [-6.83, -1.15, 21.75], [-6.8, -3.72, 22.09], [-9.11, -1.73, 23.01], [-9.17, -4.28, 23.3], [-6.84, -2.29, 24.21], [-5.7, 0.01, 24.55], [-9.21, -2.83, 25.37], [-7.98, -0.64, 25.76], [-6.8, -3.45, 26.89], [-5.68, -1.15, 26.97], [-9.3, -3.84, 27.66], [-7.96, -1.67, 28.33], [-6.2, -5.23, 29.49], [-11.19, 2.94, 7.57], [-9.87, 0.2, 8.19], [-8.91, 2.54, 8.62], [-4.33, -5.19, 9.59], [-11.21, 1.86, 9.84], [-8.91, 3.95, 10.69], [-6.64, -8.28, 11.06], [-11.2, 3.36, 11.96], [-11.25, 0.81, 12.3], [-8.94, 2.8, 13.19], [-13.62, 0.25, 13.49], [-11.3, 2.24, 14.4], [-10.08, 4.5, 14.74], [-8.96, 1.66, 15.66], [-5.59, -5.72, 15.95], [-11.33, 1.1, 16.87], [-10.19, 3.38, 17.16], [-6.83, -9.12, 18.08], [-5.61, -6.86, 18.42], [-10.15, 4.8, 19.33], [-10.21, 2.25, 19.63], [-5.66, -5.42, 20.54], [-12.57, 1.69, 20.83], [-10.26, 3.68, 21.75], [-10.23, 1.11, 22.09], [-5.69, -6.56, 23.01], [-12.6, 0.55, 23.3], [-10.29, 2.54, 24.16], [-9.13, 4.87, 24.54], [-5.87, -7.68, 25.44], [-4.55, -5.43, 25.75], [-10.27, 1.44, 26.38], [-9.12, 3.63, 26.79], [-12.7, 0.84, 27.98], [-11.39, 3.11, 28.14], [-10.34, 0.81, 28.69], [-6.93, 9.3, 42.82], [-6.51, -4.92, 42.81], [-6.72, 2.18, 42.76], [-3.12, -0.35, 42.4], [-10.29, 4.74, 42.41], [-6.32, 6.84, 42.58], [-7.12, -2.47, 42.58], [-6.8, -7.47, 42.23], [-6.14, -0.17, 42.0], [-7.29, 4.53, 42.01], [-4.16, 5.56, 41.41], [-9.28, -1.19, 41.41], [-11.5, 1.06, 41.21], [-8.96, -6.35, 41.21], [-4.87, -2.89, 41.02], [-8.56, 7.25, 41.02], [-5.08, 2.56, 40.71], [-8.37, 1.8, 40.71], [-12.52, -1.61, 40.23], [-7.93, -3.67, 40.24], [-5.74, -5.99, 40.15], [-0.85, 0.72, 40.15], [-3.77, -0.22, 39.61], [-9.67, 4.6, 39.61], [-10.22, -2.64, 39.39], [-6.8, -0.32, 39.16], [-6.64, 4.69, 39.16], [-10.51, 2.2, 39.09], [-2.93, 2.18, 39.09], [-3.29, -2.64, 38.8], [-9.78, -0.23, 38.62], [-3.67, 4.61, 38.62], [-7.79, -6.02, 38.06], [-12.66, 0.74, 38.06], [-7.87, 8.09, 37.9], [-5.56, -3.72, 37.91], [-8.28, 2.49, 37.6], [-5.16, 1.89, 37.59], [-8.66, -2.95, 37.17], [-11.78, -2.34, 37.17], [-2.08, 1.11, 36.84], [-11.36, 3.27, 36.84], [-9.16, 5.58, 36.68], [-4.27, -1.21, 36.69], [-7.19, -0.22, 36.15], [-6.24, 4.6, 36.15], [-6.8, -7.47, 35.95], [-10.2, -0.07, 35.66], [-10.25, -5.21, 35.66], [-6.44, -2.63, 35.66], [-7.0, 7.01, 35.66], [-6.72, 2.19, 35.37], [-13.19, -0.25, 35.06], [-7.25, -5.06, 35.17], [-4.33, -4.09, 34.52], [-2.27, -1.18, 34.49], [-4.39, 1.16, 34.52], [-8.99, 3.36, 34.44], [-11.72, -3.0, 34.21], [-8.64, -2.31, 34.19], [-12.14, 2.57, 33.75], [-8.27, -7.88, 33.64], [-5.51, -1.5, 33.48], [-7.91, 6.0, 33.35], [-5.61, 3.72, 33.37], [-7.87, 0.78, 33.44], [-10.8, -0.32, 32.64], [-9.66, -5.1, 32.78], [-3.37, -2.64, 32.26], [-6.87, 9.17, 31.83], [-6.73, -4.81, 32.19], [-3.44, 2.21, 32.21], [-10.09, 2.12, 32.32], [-10.06, -2.68, 32.04], [-3.26, -0.17, 31.23], [-10.5, 4.49, 31.47], [-7.28, 4.17, 31.01], [-5.86, 1.07, 31.75], [-7.8, -1.32, 31.25], [-5.53, 6.46, 31.26], [-8.26, -7.15, 30.54], [-12.17, 1.7, 30.64], [-8.53, 6.91, 30.09], [-5.27, -2.66, 30.25], [-8.52, 1.62, 30.4], [-4.42, 2.78, 29.85], [-8.82, -4.09, 30.05], [-10.49, -1.57, 29.69]], "largest_force_eV_per_A": 0.012}, "notes_on_the_results": {"warnings": ["Alone, the slab of RuAl₂ has states deep in its gap, as a face that isn't fully reconstructed does. Its bare levels, the dipole and the work may therefore be far from a real surface's, and so may the line-up where the crystals hardly bond.", "The Fermi level has reached r²SCAN's own valence band, whose carriers hold it back, so the barriers are less sure. The edges are read just behind the relaxed atoms.", "A negative barrier's size isn't reliable, since the edges were corrected after the charge had settled, and the k-mesh misses the band's extremum. It means that there is little or no barrier, and that the other is about the gap."]}, "run_times": ["structure search with the learned potential PET-MAD and D3 (304 atoms): 578 s on 16 vCPUs (Intel Xeon).", "r²SCAN+rVV10 potentials and edges of a bulk crystal in our DFT code (6 atoms): 6 s on 16 vCPUs (AMD EPYC).", "HSE06 band edges of a bulk crystal in our DFT code (6 atoms): 12 s on 16 vCPUs (Intel Xeon).", "r²SCAN+rVV10 relaxation of a slab in our DFT code, 8 runs (88 to 304 atoms): 163 to 4,698 s each on 16 vCPUs (Intel Xeon).", "r²SCAN+rVV10 single point of a slab in our DFT code, 7 runs (88 to 304 atoms): 65 to 822 s each on 16 vCPUs (Intel Xeon)."]}